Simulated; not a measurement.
{"material": "amorphous Si₅₈Sr₂₃Ta₁₉ oxide", "family": "silicate, aluminate and oxynitride glasses", "design": {"Al": 0, "Mg": 0, "Sr": 23, "La": 0, "Y": 0, "Sc": 0, "Ta": 19, "Ti": 0, "nitrogen": 0}, "nominal_atomic_percent": {"Si": 20.24, "Sr": 8.03, "Ta": 6.63, "O": 65.1}, "method": "One small cell of this glass, which a learned potential quenched from the melt. r²SCAN in the DFT code relaxed the atoms without spin, in a cell whose volume the potential had set, and HSE06 was run on the result. A gap lies between a cell's highest filled and lowest empty levels at Γ, so tail and defect states count. The formation energy is from the elements' crystals and O₂ and N₂ molecules, with no correction. The quench is many orders of magnitude faster than any real melt's, and the glass has no hydrogen or pores, so a deposited film may be denser or lighter. This composition may crystallise or unmix when it is really melted.", "check_against_measurements": "None of these values has been checked against measurements.", "atoms_in_the_cell": {"O": 53, "Si": 16, "Sr": 6, "Ta": 6}, "shows_crystalline_order": false, "formation_energy_ev_per_atom": -3.05, "r2scan_gap_ev": 3.711, "hse06_gap_ev": 4.881, "relaxation": {"converged": true, "steps": 11, "energy_change_ev": -0.164, "largest_force_left_ev_per_angstrom": 0.049}, "structure_from_the_learned_potential": {"cubic_cell_side_angstrom": 10.642, "positions_angstrom": {"O": [[8.439, 4.806, 8.751], [6.903, 9.684, 4.154], [7.713, 7.377, 2.961], [2.98, 5.569, 8.996], [1.437, 6.592, 3.088], [0.464, 8.801, 2.027], [2.94, 6.065, 5.233], [2.743, 0.423, 6.3], [2.479, 8.655, 5.328], [5.56, 4.965, 1.421], [9.394, 9.927, 3.631], [5.836, 4.632, 9.428], [1.814, 1.758, 0.204], [5.055, 7.144, 10.112], [1.159, 10.598, 4.085], [4.379, 1.065, 10.364], [0.034, 6.164, 0.785], [5.503, 9.533, 0.641], [3.643, 3.541, 0.082], [10.099, 3.438, 1.119], [1.744, 7.716, 9.938], [2.951, 8.954, 1.406], [3.062, 6.142, 1.101], [5.176, 8.139, 3.074], [0.023, 0.215, 9.525], [8.535, 1.026, 10.369], [7.562, 4.014, 2.859], [10.406, 3.119, 9.379], [3.707, 10.497, 3.89], [6.377, 7.344, 5.282], [7.595, 10.377, 1.685], [7.995, 1.461, 3.578], [1.768, 7.224, 7.351], [6.173, 2.901, 4.74], [6.338, 1.113, 6.709], [6.374, 9.109, 7.264], [5.235, 0.842, 2.107], [0.302, 5.662, 8.885], [0.393, 5.105, 4.869], [2.356, 4.053, 3.516], [8.529, 0.053, 7.835], [4.185, 2.651, 6.35], [6.329, 0.16, 9.195], [8.111, 5.182, 0.654], [1.443, 2.672, 6.255], [8.688, 8.951, 9.848], [6.576, 3.759, 7.127], [4.324, 7.612, 6.962], [2.849, 2.007, 8.47], [6.659, 6.418, 7.651], [6.709, 2.679, 0.783], [0.009, 0.857, 1.949], [8.918, 3.408, 5.007]], "Si": [[7.697, 2.948, 4.11], [1.681, 6.523, 8.82], [5.963, 7.602, 6.805], [3.21, 2.131, 10.057], [2.753, 1.995, 6.847], [7.948, 10.535, 3.238], [1.827, 5.421, 4.184], [6.614, 8.079, 3.867], [6.91, 10.596, 7.698], [5.795, 2.595, 6.313], [9.09, 10.4, 9.38], [0.146, 10.134, 2.843], [6.981, 4.192, 1.318], [6.882, 4.905, 8.252], [2.521, 10.208, 4.936], [2.892, 7.36, 6.193]], "Sr": [[0.454, 2.575, 3.989], [9.493, 5.813, 3.043], [4.297, 3.102, 2.595], [10.254, 4.086, 6.98], [7.231, 7.75, 0.541], [3.948, 9.24, 9.454]], "Ta": [[4.439, 9.68, 2.252], [10.553, 1.734, 0.123], [9.813, 4.766, 10.301], [6.402, 0.768, 0.435], [4.336, 5.467, 10.42], [1.592, 7.347, 1.287]]}}, "structure_relaxed_by_dft": {"cubic_cell_side_angstrom": 10.642, "positions_angstrom": {"O": [[8.443, 4.812, 8.742], [6.912, 9.697, 4.141], [7.72, 7.386, 2.947], [2.98, 5.572, 8.995], [1.442, 6.595, 3.08], [0.513, 8.854, 1.987], [2.944, 6.068, 5.212], [2.747, 0.419, 6.296], [2.494, 8.652, 5.321], [5.538, 4.995, 1.402], [9.402, 9.888, 3.603], [5.843, 4.658, 9.438], [1.796, 1.8, 0.207], [5.033, 7.158, 10.052], [1.153, 10.608, 4.103], [4.309, 1.003, 10.434], [0.019, 6.136, 0.804], [5.562, 9.531, 0.658], [3.664, 3.536, 0.047], [10.055, 3.459, 1.129], [1.698, 7.687, 9.946], [2.995, 8.959, 1.381], [3.041, 6.174, 1.076], [5.188, 8.149, 3.079], [0.023, 0.236, 9.538], [8.53, 1.033, 10.356], [7.456, 3.945, 2.812], [10.396, 3.123, 9.39], [3.679, 10.512, 3.858], [6.426, 7.364, 5.282], [7.64, 10.467, 1.693], [8.07, 1.464, 3.677], [1.785, 7.209, 7.346], [6.178, 2.881, 4.772], [6.34, 1.078, 6.711], [6.395, 9.084, 7.315], [5.279, 0.848, 2.128], [0.315, 5.634, 8.893], [0.429, 5.095, 4.865], [2.378, 4.059, 3.486], [8.522, 0.042, 7.854], [4.194, 2.64, 6.386], [6.29, 0.2, 9.193], [8.084, 5.146, 0.639], [1.468, 2.686, 6.263], [8.703, 8.96, 9.876], [6.599, 3.709, 7.167], [4.34, 7.594, 6.928], [2.848, 1.973, 8.484], [6.66, 6.389, 7.623], [6.653, 2.672, 0.709], [10.638, 0.879, 1.963], [8.89, 3.568, 4.92]], "Si": [[7.672, 2.965, 4.106], [1.677, 6.512, 8.816], [5.975, 7.6, 6.808], [3.214, 2.124, 10.069], [2.757, 1.984, 6.863], [7.972, 10.555, 3.261], [1.846, 5.414, 4.168], [6.637, 8.094, 3.86], [6.911, 10.583, 7.726], [5.801, 2.565, 6.337], [9.098, 10.396, 9.392], [0.158, 10.156, 2.843], [6.924, 4.177, 1.268], [6.883, 4.893, 8.258], [2.523, 10.21, 4.934], [2.903, 7.35, 6.181]], "Sr": [[0.467, 2.594, 3.994], [9.436, 5.741, 3.129], [4.304, 3.102, 2.563], [10.262, 4.103, 6.968], [7.232, 7.704, 0.494], [3.874, 9.255, 9.528]], "Ta": [[4.461, 9.684, 2.261], [10.553, 1.734, 0.137], [9.8, 4.751, 10.298], [6.413, 0.746, 0.445], [4.326, 5.496, 10.403], [1.564, 7.335, 1.289]]}}, "run_times": ["a learned potential's quench at 7 K/ps in LAMMPS, 4 melts to a run, 4 runs (398 to 402 atoms): 2,687 to 4,129 s each on 4 vCPUs (AMD EPYC).", "a learned potential's quench of 6 small cells in LAMMPS (81 atoms): 220 s on 4 vCPUs (AMD EPYC).", "r²SCAN relaxation, 6 runs (79 to 81 atoms): 52 to 96 s each on 16 vCPUs (Intel Xeon).", "r²SCAN single point, 6 runs (79 to 81 atoms): 6 to 24 s each on 16 vCPUs (AMD EPYC, Intel Xeon).", "HSE06 single point, 6 runs (79 to 81 atoms): 14 to 35 s each on 16 vCPUs (AMD EPYC, Intel Xeon)."]}